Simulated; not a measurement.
{"material": "R-3m RbLuO₂(0001) on Cmc2₁ BaMgF₄(010)", "family": "junctions of semiconductors and insulators", "design": {"substrate": "BaMgF4", "film": "RbLuO2", "fit": 1}, "method": "One abrupt interface between two stoichiometric slabs in vacuum, at 0 K, with the film strained to the substrate. Indices are on the axes of each space group's standard setting. Each crystal was relaxed beforehand in r²SCAN+rVV10 in VASP. The learned potential PET-MAD ranked its faces and endings, and with D3 chose the arrangement, and but for magnetic metals and some other magnets set the film's thinning and inner displacements and each slab's far face, which DFT holds as they are. r²SCAN+rVV10 in our DFT code (PAW, 480 eV, dipole correction) relaxed up to 6 Å on each side of the interface, and the same atoms of each slab alone, for up to three pairs of endings. The values are those of the pair with the highest work of separation less the cost of its two cuts, which is the potential's less what the bare slabs gain in DFT. Band edges are those of the unstrained bulk crystals in HSE06, plus any spin–orbit shift from r²SCAN in VASP, lined up by the atoms' potentials in each slab's middle, and followed to the interface along any field there.", "check_against_measurements": {"summary": "The valence offsets were compared with published measurements on 103 pairs, whatever face was measured, and the conduction offsets on 40, many of them derived from measured gaps. They were 0.91 and 0.93 eV off (root mean square). Half of the valence offsets were within 0.38 eV, but 19 missed by over 1 eV, and the worst by 3.9 eV. Sorted afterwards, those with a face that is said to be made neutral by a partly filled plane, or with a warning of a field, did no better than predicting no change, and those with a gap of over 6 eV were about 1.2 eV off. The work and the dipole are unchecked. About a fifth of the library was added after this comparison: most of its magnets, ordered alloys and semimetals, every crystal of over 24 atoms, and those with Pr, Nd or a noble gas.", "properties": {"valence offset": {"bar": "missed, with a mean error in a change of 0.92 eV, against a bar of 0.35 and 1.76 for predicting no change", "least_change_taken_as_resolved": "0.95 eV"}, "conduction offset": {"bar": "missed, with a mean error in a change of 0.70 eV, against a bar of 0.35 and 1.42 for predicting no change", "least_change_taken_as_resolved": "0.95 eV"}}}, "known_limit": "Where our DFT code holds a lanthanide's 4f shell in the core, it uses pslibrary's PAW files with an added f projector. That projector was set by agreement with VASP, so a repeat in VASP isn't wholly independent. Our DFT code often warns that a k-mesh, which is shifted off Γ, lacks the crystal's symmetry. For 107 bulk crystals with that warning, the HSE06 gaps were within 0.1 eV of VASP's. Its effect on the slabs is untested.", "warnings": ["The 4f electrons of Lu are held in the core, as for a trivalent atom, by pslibrary's PAW files with an added f projector that was set by agreement with VASP.", "Nothing tests how far the two crystals would react in time, or whether this interface could be grown. Other faces, endings or oxygen contents can give very different values."], "caution": "Some of these results are doubtful; see the notes after them.", "substrate": {"formula": "BaMgF4", "space_group": "Cmc2_1", "lattice_lengths_A": [4.108, 14.245, 5.765], "face": "(010)", "cells_in_the_ending": 1, "outer_planes_before_relaxing": "F, F at 0.4 Å, Ba at 0.7 Å, MgF at 1.6 Å", "on_the_relaxed_bare_face": "each element's outermost atom lies at a depth of 0.0 Å for F, 0.9 Å for Ba and 1.4 Å for Mg", "hse06_gap_eV": 9.46, "r2scan_rvv10_gap_without_spin_orbit_coupling_eV": 8.11, "spin_orbit_coupling_included": true, "bare_ionisation_energy_eV": 10.18, "bare_electron_affinity_eV": 0.71}, "film": {"formula": "RbLuO2", "space_group": "R-3m", "lattice_lengths_A": [3.366, 3.366, 19.334], "face": "(0001)", "cells_in_the_ending": 2, "outer_planes_before_relaxing": "Rb, O₂ at 2.1 Å", "on_the_relaxed_bare_face": "each element's outermost atom lies at a depth of 0.0 Å for Rb, 1.8 Å for O and 2.9 Å for Lu", "note": "The lattice lengths are the unstrained crystal's, and the bare levels the strained film's.", "hse06_gap_eV": 5.17, "r2scan_rvv10_gap_without_spin_orbit_coupling_eV": 4.17, "spin_orbit_coupling_included": true, "bare_ionisation_energy_eV": 2.06, "bare_electron_affinity_eV": -3.11}, "fit": "10 cells of RbLuO₂(0001) on 4 of BaMgF₄(010), with [1-100] along [001], in 94.7 Å² and 264 atoms; the film is strained by −1.1% and −2.4% in the plane and +0.8% along its normal", "values": {"valence_offset_eV": 7.61, "conduction_offset_eV": 3.32, "work_of_separation_J_per_m2": 0.29, "shortest_distance_across_A": 2.8, "interface_dipole_eV": -0.5, "alignment": "staggered (type II), with the lower conduction edge in BaMgF₄ and the higher valence edge in RbLuO₂"}, "standard_errors": {}, "definitions": {"valence_offset_eV": "The film's valence edge less the substrate's.", "conduction_offset_eV": "The film's conduction edge less the substrate's.", "work_of_separation_J_per_m2": "The energy to part the interface into two relaxed slabs, with the film still strained.", "shortest_distance_across_A": "The shortest distance between an atom of the substrate and one of the film.", "interface_dipole_eV": "How far joining raises the film's levels against the substrate's, from where a common vacuum level puts them."}, "search": ["the learned potential PET-MAD, with D3's dispersion, relaxed 32 placings, and has a work of separation of 0.74 J/m² for this one", "BaMgF₄ ends, before relaxing and in one cell of its face, in F, F at 0.4 Å, Ba at 0.7 Å, MgF at 1.6 Å", "RbLuO₂(0001) is made neutral by a partly filled outer plane, and ends, before relaxing and in 2 cells of its face, in Rb, O₂ at 2.1 Å"], "other_endings": [], "bonding": "shortest distance across 2.80 Å (Rb–F, the film's atom first); contacts within 1.17 times their covalent radii and 0.7 Å of both atoms' shortest: Rb–F 8.4 per nm² at 2.80–3.17 Å", "structure": {"cell_A": [[0.0, 5.765, 0.0], [-16.434, 0.0, 0.0], [0.0, 0.0, 56.0]], "symbols": "F F Ba Mg F F F F Mg Ba F F F F Ba Mg F F F F Mg Ba F F F F Ba Mg F F F F Mg Ba F F F F Ba Mg F F F F Mg Ba F F F F Ba Mg F F F F Mg Ba F F F F Ba Mg F F F F Mg Ba F F F F Ba Mg F F F F Mg Ba F F F F Ba Mg F F F F Mg Ba F F F F Ba Mg F F F F Mg Ba F F F F Ba Mg F F F F Mg Ba F F F F Ba Mg F F F F Mg Ba F F F F Ba Mg F F F F Mg Ba F F Rb O O Lu Lu O O Rb Rb O O Lu Lu O O Rb Rb O O Lu Lu O O Rb Rb O O Lu Lu O O Rb Rb O O Lu Lu O O Rb Rb O O Lu Lu O O Rb Rb O O Lu Lu O O Rb Rb O O Lu Lu O O Rb Rb O O Lu Lu O O Rb Rb O O Lu Lu O O Rb Rb O O Lu Lu O O Rb Rb O O Lu Lu O O Rb Rb O O Lu Lu O O Rb Rb O O Lu Lu O O Rb Rb O O Lu Lu O O Rb", "substrate_atoms": 144, "positions_from_the_learned_potential_A": [[-10.27, 4.31, 7.42], [-10.27, 1.43, 7.8], [-12.33, 2.89, 8.28], [-10.27, 5.61, 8.86], [-12.33, 5.57, 9.03], [-10.27, 3.89, 9.94], [-10.27, 0.96, 10.49], [-12.32, 2.66, 11.32], [-10.27, 2.69, 11.46], [-12.33, 5.75, 12.29], [-10.27, 4.2, 12.65], [-10.27, 1.51, 13.02], [-12.33, 4.4, 14.54], [-8.22, 1.32, 14.91], [-10.27, 2.87, 15.27], [-12.33, 5.57, 16.09], [-10.27, 5.54, 16.22], [-12.33, 3.82, 17.02], [-12.33, 0.94, 17.66], [-10.27, 2.66, 18.46], [-12.33, 2.69, 18.59], [-10.27, 5.75, 19.42], [-12.33, 4.2, 19.77], [-8.22, 1.51, 20.14], [-10.27, 4.4, 21.66], [-10.27, 1.32, 22.03], [-12.33, 2.88, 22.27], [-10.27, 5.59, 23.19], [-12.33, 5.55, 23.38], [-10.27, 3.99, 24.38], [-10.27, 1.07, 24.7], [-8.21, 2.67, 25.8], [-10.27, 2.68, 25.86], [-8.21, 5.62, 26.21], [-10.27, 4.17, 27.09], [-10.27, 1.28, 27.22], [-6.16, 4.31, 7.42], [-6.16, 1.43, 7.8], [-8.22, 2.89, 8.28], [-6.16, 5.61, 8.86], [-8.22, 5.57, 9.03], [-6.16, 3.89, 9.94], [-6.16, 0.96, 10.49], [-8.22, 2.66, 11.32], [-6.16, 2.69, 11.46], [-8.22, 5.75, 12.29], [-6.16, 4.2, 12.65], [-6.16, 1.51, 13.02], [-8.22, 4.4, 14.54], [-4.11, 1.32, 14.91], [-6.16, 2.87, 15.27], [-8.22, 5.57, 16.09], [-6.16, 5.54, 16.22], [-8.22, 3.82, 17.02], [-8.22, 0.94, 17.66], [-6.16, 2.66, 18.46], [-8.22, 2.69, 18.59], [-6.16, 5.75, 19.42], [-8.22, 4.2, 19.77], [-4.11, 1.51, 20.14], [-6.16, 4.4, 21.66], [-6.16, 1.32, 22.03], [-8.22, 2.88, 22.27], [-6.16, 5.59, 23.19], [-8.22, 5.55, 23.38], [-6.16, 3.98, 24.37], [-6.16, 1.05, 24.71], [-4.1, 2.68, 25.79], [-6.15, 2.67, 25.86], [-4.1, 5.62, 26.23], [-6.14, 4.18, 27.08], [-6.12, 1.3, 27.25], [-2.05, 4.31, 7.42], [-2.05, 1.43, 7.8], [-4.11, 2.89, 8.28], [-2.05, 5.61, 8.86], [-4.11, 5.57, 9.03], [-2.05, 3.89, 9.94], [-2.05, 0.96, 10.49], [-4.11, 2.66, 11.32], [-2.05, 2.69, 11.46], [-4.11, 5.75, 12.29], [-2.05, 4.2, 12.65], [-2.05, 1.51, 13.02], [-4.11, 4.4, 14.54], [-0.0, 1.32, 14.91], [-2.05, 2.87, 15.27], [-4.11, 5.57, 16.09], [-2.05, 5.54, 16.22], [-4.11, 3.82, 17.02], [-4.11, 0.94, 17.66], [-2.05, 2.66, 18.46], [-4.11, 2.69, 18.59], [-2.05, 5.75, 19.42], [-4.11, 4.2, 19.77], [-0.0, 1.51, 20.14], [-2.05, 4.4, 21.66], [-2.05, 1.32, 22.03], [-4.11, 2.88, 22.27], [-2.05, 5.59, 23.2], [-4.11, 5.55, 23.38], [-2.05, 4.0, 24.4], [-2.05, 1.05, 24.74], [-0.01, 2.68, 25.81], [-2.05, 2.68, 25.89], [-0.01, 5.62, 26.24], [-2.05, 4.17, 27.13], [-2.05, 1.33, 27.31], [-14.38, 4.31, 7.42], [-14.38, 1.43, 7.8], [-0.0, 2.89, 8.28], [-14.38, 5.61, 8.86], [-0.0, 5.57, 9.03], [-14.38, 3.89, 9.94], [-14.38, 0.96, 10.49], [-16.43, 2.66, 11.32], [-14.38, 2.69, 11.46], [-16.43, 5.75, 12.29], [-14.38, 4.2, 12.65], [-14.38, 1.51, 13.02], [-16.43, 4.4, 14.54], [-12.33, 1.32, 14.91], [-14.38, 2.87, 15.27], [-16.43, 5.57, 16.09], [-14.38, 5.54, 16.22], [-16.43, 3.82, 17.02], [-16.43, 0.94, 17.66], [-14.38, 2.66, 18.46], [-16.43, 2.69, 18.59], [-14.38, 5.75, 19.42], [-16.43, 4.2, 19.77], [-12.33, 1.51, 20.14], [-14.38, 4.4, 21.66], [-14.38, 1.32, 22.03], [-16.43, 2.88, 22.27], [-14.38, 5.59, 23.2], [-0.0, 5.55, 23.39], [-14.38, 3.98, 24.38], [-14.38, 1.05, 24.72], [-12.33, 2.68, 25.81], [-14.39, 2.67, 25.87], [-12.33, 5.62, 26.22], [-14.4, 4.18, 27.09], [-14.41, 1.31, 27.27], [-13.48, 3.01, 48.58], [-13.48, 4.79, 46.62], [-11.84, 2.0, 46.69], [-13.49, 0.97, 45.59], [-11.84, 3.88, 45.49], [-13.48, 2.88, 44.35], [-11.84, 0.04, 44.38], [-11.84, 1.93, 42.29], [-13.48, 4.82, 42.29], [-11.84, 3.86, 40.17], [-13.48, 0.98, 40.17], [-11.84, 0.01, 39.04], [-13.48, 2.89, 39.04], [-11.84, 1.93, 37.91], [-13.48, 4.81, 37.91], [-13.48, 0.97, 35.8], [-11.84, 3.86, 35.8], [-13.49, 2.9, 33.79], [-11.85, 5.74, 33.77], [-13.49, 4.82, 32.53], [-11.84, 1.91, 32.63], [-13.48, 0.99, 31.51], [-11.84, 3.79, 31.47], [-13.46, 2.81, 29.5], [-0.34, 3.01, 48.58], [-0.34, 4.79, 46.62], [-15.13, 2.0, 46.69], [-0.34, 0.97, 45.59], [-15.13, 3.88, 45.49], [-0.34, 2.88, 44.35], [-15.13, 0.04, 44.38], [-15.12, 1.93, 42.29], [-0.33, 4.82, 42.29], [-15.12, 3.86, 40.17], [-0.33, 0.98, 40.17], [-15.12, 0.01, 39.04], [-0.33, 2.89, 39.04], [-15.12, 1.93, 37.91], [-0.33, 4.81, 37.91], [-0.33, 0.97, 35.8], [-15.12, 3.86, 35.8], [-0.34, 2.9, 33.77], [-15.13, 5.75, 33.75], [-0.34, 4.82, 32.5], [-15.13, 1.91, 32.6], [-0.33, 0.99, 31.49], [-15.12, 3.79, 31.43], [-0.33, 2.76, 29.43], [-3.62, 3.01, 48.58], [-3.62, 4.79, 46.62], [-1.98, 2.0, 46.69], [-3.63, 0.97, 45.59], [-1.98, 3.88, 45.49], [-3.62, 2.88, 44.35], [-1.98, 0.04, 44.38], [-1.98, 1.93, 42.29], [-3.62, 4.82, 42.29], [-1.98, 3.86, 40.17], [-3.62, 0.98, 40.17], [-1.98, 0.01, 39.04], [-3.62, 2.89, 39.04], [-1.98, 1.93, 37.91], [-3.62, 4.81, 37.91], [-3.62, 0.97, 35.8], [-1.98, 3.86, 35.8], [-3.62, 2.9, 33.78], [-1.98, 5.74, 33.74], [-3.62, 4.82, 32.5], [-1.98, 1.91, 32.59], [-3.63, 0.99, 31.49], [-1.98, 3.78, 31.41], [-3.64, 2.78, 29.44], [-6.91, 3.01, 48.58], [-6.91, 4.79, 46.62], [-5.27, 2.0, 46.69], [-6.91, 0.97, 45.59], [-5.27, 3.88, 45.49], [-6.91, 2.88, 44.35], [-5.27, 0.04, 44.38], [-5.26, 1.93, 42.29], [-6.91, 4.82, 42.29], [-5.26, 3.86, 40.17], [-6.91, 0.98, 40.17], [-5.26, 0.01, 39.04], [-6.91, 2.89, 39.04], [-5.26, 1.93, 37.91], [-6.91, 4.81, 37.91], [-6.91, 0.97, 35.8], [-5.26, 3.86, 35.8], [-6.9, 2.9, 33.79], [-5.26, 5.75, 33.75], [-6.91, 4.82, 32.53], [-5.26, 1.91, 32.61], [-6.91, 0.99, 31.52], [-5.27, 3.79, 31.44], [-6.92, 2.8, 29.52], [-10.2, 3.01, 48.58], [-10.2, 4.79, 46.62], [-8.55, 2.0, 46.69], [-10.2, 0.97, 45.59], [-8.56, 3.88, 45.49], [-10.2, 2.88, 44.35], [-8.55, 0.04, 44.38], [-8.55, 1.93, 42.29], [-10.19, 4.82, 42.29], [-8.55, 3.86, 40.17], [-10.19, 0.98, 40.17], [-8.55, 0.01, 39.04], [-10.19, 2.89, 39.04], [-8.55, 1.93, 37.91], [-10.19, 4.81, 37.91], [-10.19, 0.97, 35.8], [-8.55, 3.86, 35.8], [-10.2, 2.9, 33.8], [-8.55, 5.74, 33.77], [-10.2, 4.82, 32.54], [-8.55, 1.91, 32.63], [-10.2, 0.99, 31.54], [-8.56, 3.79, 31.47], [-10.21, 2.8, 29.55]], "relaxed_positions_A": [[-10.27, 4.31, 7.42], [-10.27, 1.43, 7.8], [-12.33, 2.89, 8.28], [-10.27, 5.61, 8.86], [-12.33, 5.57, 9.03], [-10.27, 3.89, 9.94], [-10.27, 0.96, 10.49], [-12.32, 2.66, 11.32], [-10.27, 2.69, 11.46], [-12.33, 5.75, 12.29], [-10.27, 4.2, 12.65], [-10.27, 1.51, 13.02], [-12.33, 4.4, 14.54], [-8.22, 1.32, 14.91], [-10.27, 2.87, 15.27], [-12.33, 5.57, 16.09], [-10.27, 5.54, 16.22], [-12.33, 3.82, 17.02], [-12.33, 0.94, 17.66], [-10.27, 2.66, 18.46], [-12.33, 2.69, 18.59], [-10.27, 5.75, 19.42], [-12.33, 4.2, 19.77], [-8.22, 1.51, 20.14], [-10.27, 4.4, 21.66], [-10.27, 1.32, 22.03], [-12.33, 2.86, 22.4], [-10.27, 5.56, 23.22], [-12.33, 5.53, 23.36], [-10.27, 3.8, 24.16], [-10.27, 0.97, 24.75], [-8.21, 2.67, 25.67], [-10.27, 2.69, 25.77], [-8.21, 5.76, 26.5], [-10.27, 4.27, 26.86], [-10.27, 1.42, 27.24], [-6.16, 4.31, 7.42], [-6.16, 1.43, 7.8], [-8.22, 2.89, 8.28], [-6.16, 5.61, 8.86], [-8.22, 5.57, 9.03], [-6.16, 3.89, 9.94], [-6.16, 0.96, 10.49], [-8.22, 2.66, 11.32], [-6.16, 2.69, 11.46], [-8.22, 5.75, 12.29], [-6.16, 4.2, 12.65], [-6.16, 1.51, 13.02], [-8.22, 4.4, 14.54], [-4.11, 1.32, 14.91], [-6.16, 2.87, 15.27], [-8.22, 5.57, 16.09], [-6.16, 5.54, 16.22], [-8.22, 3.82, 17.02], [-8.22, 0.94, 17.66], [-6.16, 2.66, 18.46], [-8.22, 2.69, 18.59], [-6.16, 5.75, 19.42], [-8.22, 4.2, 19.77], [-4.11, 1.51, 20.14], [-6.16, 4.4, 21.66], [-6.16, 1.32, 22.03], [-8.22, 2.86, 22.4], [-6.16, 5.57, 23.22], [-8.22, 5.53, 23.36], [-6.16, 3.81, 24.17], [-6.16, 0.97, 24.76], [-4.1, 2.67, 25.67], [-6.15, 2.69, 25.78], [-4.1, 5.76, 26.53], [-6.15, 4.26, 26.89], [-6.13, 1.43, 27.26], [-2.05, 4.31, 7.42], [-2.05, 1.43, 7.8], [-4.11, 2.89, 8.28], [-2.05, 5.61, 8.86], [-4.11, 5.57, 9.03], [-2.05, 3.89, 9.94], [-2.05, 0.96, 10.49], [-4.11, 2.66, 11.32], [-2.05, 2.69, 11.46], [-4.11, 5.75, 12.29], [-2.05, 4.2, 12.65], [-2.05, 1.51, 13.02], [-4.11, 4.4, 14.54], [0.0, 1.32, 14.91], [-2.05, 2.87, 15.27], [-4.11, 5.57, 16.09], [-2.05, 5.54, 16.22], [-4.11, 3.82, 17.02], [-4.11, 0.94, 17.66], [-2.05, 2.66, 18.46], [-4.11, 2.69, 18.59], [-2.05, 5.75, 19.42], [-4.11, 4.2, 19.77], [0.0, 1.51, 20.14], [-2.05, 4.4, 21.66], [-2.05, 1.32, 22.03], [-4.11, 2.86, 22.4], [-2.05, 5.57, 23.23], [-4.11, 5.54, 23.36], [-2.05, 3.82, 24.19], [-2.05, 0.96, 24.78], [-0.01, 2.67, 25.67], [-2.05, 2.7, 25.8], [-0.01, 5.76, 26.53], [-2.05, 4.25, 26.93], [-2.05, 1.45, 27.3], [-14.38, 4.31, 7.42], [-14.38, 1.43, 7.8], [-0.0, 2.89, 8.28], [-14.38, 5.61, 8.86], [-0.0, 5.57, 9.03], [-14.38, 3.89, 9.94], [-14.38, 0.96, 10.49], [-16.43, 2.66, 11.32], [-14.38, 2.69, 11.46], [-16.43, 5.75, 12.29], [-14.38, 4.2, 12.65], [-14.38, 1.51, 13.02], [-16.43, 4.4, 14.54], [-12.33, 1.32, 14.91], [-14.38, 2.87, 15.27], [-16.43, 5.57, 16.09], [-14.38, 5.54, 16.22], [-16.43, 3.82, 17.02], [-16.43, 0.94, 17.66], [-14.38, 2.66, 18.46], [-16.43, 2.69, 18.59], [-14.38, 5.75, 19.42], [-16.43, 4.2, 19.77], [-12.33, 1.51, 20.14], [-14.38, 4.4, 21.66], [-14.38, 1.32, 22.03], [-16.43, 2.87, 22.4], [-14.38, 5.57, 23.22], [-0.0, 5.54, 23.36], [-14.38, 3.81, 24.18], [-14.38, 0.96, 24.77], [-12.34, 2.66, 25.68], [-14.39, 2.69, 25.79], [-12.34, 5.76, 26.52], [-14.39, 4.26, 26.9], [-14.42, 1.44, 27.27], [-13.49, 3.06, 48.57], [-13.49, 4.84, 46.61], [-11.84, 2.06, 46.68], [-13.49, 1.02, 45.58], [-11.84, 3.93, 45.48], [-13.49, 2.93, 44.34], [-11.84, 0.09, 44.37], [-11.84, 1.99, 42.28], [-13.48, 4.87, 42.28], [-11.84, 3.91, 40.16], [-13.48, 1.03, 40.16], [-11.84, 0.07, 39.03], [-13.48, 2.95, 39.03], [-11.84, 1.98, 37.9], [-13.48, 4.87, 37.9], [-13.48, 1.03, 35.78], [-11.84, 3.91, 35.78], [-13.49, 2.97, 33.69], [-11.85, 5.8, 33.67], [-13.49, 4.88, 32.49], [-11.84, 1.97, 32.61], [-13.48, 1.06, 31.46], [-11.84, 3.86, 31.42], [-13.47, 2.86, 29.59], [-0.34, 3.06, 48.57], [-0.34, 4.84, 46.61], [-15.13, 2.06, 46.68], [-0.34, 1.02, 45.58], [-15.13, 3.93, 45.48], [-0.34, 2.93, 44.34], [-15.13, 0.09, 44.37], [-15.13, 1.99, 42.28], [-0.34, 4.87, 42.28], [-15.13, 3.91, 40.16], [-0.34, 1.03, 40.16], [-15.13, 0.07, 39.03], [-0.34, 2.95, 39.03], [-15.13, 1.98, 37.9], [-0.34, 4.87, 37.9], [-0.34, 1.03, 35.78], [-15.13, 3.91, 35.78], [-0.34, 2.96, 33.67], [-15.14, 5.8, 33.64], [-0.34, 4.87, 32.46], [-15.13, 1.96, 32.59], [-0.33, 1.05, 31.43], [-15.13, 3.84, 31.38], [-0.33, 2.8, 29.55], [-3.63, 3.06, 48.57], [-3.63, 4.84, 46.61], [-1.98, 2.06, 46.68], [-3.63, 1.02, 45.58], [-1.98, 3.93, 45.48], [-3.63, 2.93, 44.34], [-1.98, 0.09, 44.37], [-1.98, 1.99, 42.28], [-3.62, 4.87, 42.28], [-1.98, 3.91, 40.16], [-3.62, 1.03, 40.16], [-1.98, 0.07, 39.03], [-3.62, 2.95, 39.03], [-1.98, 1.98, 37.9], [-3.62, 4.87, 37.9], [-3.62, 1.03, 35.78], [-1.98, 3.91, 35.78], [-3.62, 2.96, 33.68], [-1.98, 5.79, 33.63], [-3.62, 4.87, 32.47], [-1.98, 1.96, 32.58], [-3.63, 1.05, 31.44], [-1.98, 3.83, 31.36], [-3.63, 2.81, 29.56], [-6.91, 3.06, 48.57], [-6.91, 4.84, 46.61], [-5.27, 2.06, 46.68], [-6.91, 1.02, 45.58], [-5.27, 3.93, 45.48], [-6.91, 2.93, 44.34], [-5.27, 0.09, 44.37], [-5.27, 1.99, 42.28], [-6.91, 4.87, 42.28], [-5.27, 3.91, 40.16], [-6.91, 1.03, 40.16], [-5.27, 0.07, 39.03], [-6.91, 2.95, 39.03], [-5.27, 1.98, 37.9], [-6.91, 4.87, 37.9], [-6.91, 1.03, 35.78], [-5.27, 3.91, 35.78], [-6.9, 2.97, 33.7], [-5.25, 5.8, 33.65], [-6.91, 4.88, 32.49], [-5.26, 1.96, 32.59], [-6.91, 1.06, 31.47], [-5.27, 3.84, 31.39], [-6.92, 2.87, 29.6], [-10.2, 3.06, 48.57], [-10.2, 4.84, 46.61], [-8.56, 2.06, 46.68], [-10.2, 1.02, 45.58], [-8.56, 3.93, 45.48], [-10.2, 2.93, 44.34], [-8.56, 0.09, 44.37], [-8.55, 1.99, 42.28], [-10.2, 4.87, 42.28], [-8.55, 3.91, 40.16], [-10.2, 1.03, 40.16], [-8.55, 0.07, 39.03], [-10.2, 2.95, 39.03], [-8.55, 1.98, 37.9], [-10.2, 4.87, 37.9], [-10.2, 1.03, 35.78], [-8.55, 3.91, 35.78], [-10.2, 2.97, 33.7], [-8.55, 5.8, 33.67], [-10.2, 4.89, 32.51], [-8.55, 1.97, 32.61], [-10.19, 1.06, 31.48], [-8.55, 3.86, 31.42], [-10.19, 2.89, 29.62]], "largest_force_eV_per_A": 0.039}, "notes_on_the_results": {"warnings": ["The slab of RbLuO₂ carries a field, by which its levels are put 0.14 eV lower at the interface than in its middle. The values are less sure for that.", "Alone, the slab of RbLuO₂ has states deep in its gap, as a face that isn't fully reconstructed does. Its bare levels, the dipole and the work may therefore be far from a real surface's, and so may the line-up where the crystals hardly bond."]}, "run_times": ["structure search with the learned potential PET-MAD and D3 (264 atoms): 601 s on 16 vCPUs (AMD EPYC).", "r²SCAN+rVV10 potentials and edges of a bulk crystal in our DFT code (12 atoms): 6 s on 16 vCPUs (AMD EPYC).", "HSE06 band edges of a bulk crystal in our DFT code (12 atoms): 13 s on 16 vCPUs (AMD EPYC).", "r²SCAN+rVV10 potentials and edges of a bulk crystal in our DFT code (4 atoms): 2 s on 16 vCPUs (AMD EPYC).", "HSE06 band edges of a bulk crystal in our DFT code (4 atoms): 14 s on 16 vCPUs (AMD EPYC).", "r²SCAN+rVV10 relaxation of a slab in our DFT code, 2 runs (264 atoms): 3,403 to 6,875 s each on 60 vCPUs (Intel Xeon).", "r²SCAN+rVV10 single point of a slab in our DFT code (264 atoms): 918 s on 60 vCPUs (Intel Xeon).", "r²SCAN+rVV10 relaxation of a slab in our DFT code (144 atoms): 154 s on 16 vCPUs (Intel Xeon).", "r²SCAN+rVV10 single point of a slab in our DFT code (144 atoms): 224 s on 16 vCPUs (Intel Xeon).", "r²SCAN+rVV10 relaxation of a slab in our DFT code (120 atoms): 4,621 s on 16 vCPUs (Intel Xeon).", "r²SCAN+rVV10 single point of a slab in our DFT code (120 atoms): 1,311 s on 16 vCPUs (Intel Xeon)."]}